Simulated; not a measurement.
{"formula": "K3Ru2O6", "space_group": "R3", "property": "magnetic ground state among collinear orders", "method": {"name": "r²SCAN", "program": "dft", "known_error": "On insulators without a U in our tests, it told rightly whether a magnet has a net moment or is an antiferromagnet in 124 of 135, missed measured ordered moments by 0.4 μB on average, and gave an order to 9 of 22 that really have none. Its competing phases and elements may have used any of our builds. Put on one zero, their energies agreed within 0.13 meV per atom in nine of ten, but about one magnetic run in fifty ended in another state."}, "notes": ["The moments are spins alone, and a site's is that within a sphere whose radius is about 0.4 of its atom's shortest bond. That holds only a third to three quarters of a 4d or 5d ion's spin.", "A label such as Ru1 counts that element's sites, in the structure's order."], "caution": "Some of these results are doubtful; see the notes after them.", "values": {"magnetic_order": "antiferromagnetic", "kind_of_order_is_decided_in_this_method": true, "net_moment_μB_per_formula_unit": 0.0, "site_moments_μB": {"Ru1": [1.06, -1.06], "Ru2": [0.65, -0.65], "Ru3": [0.67, -0.67], "Ru4": [1.04, -1.04], "O2": [0.16, -0.16], "O3": [0.1, -0.1], "O4": [0.09, -0.09]}, "list_of_orders": [{"order": "the ground state's order (spins opposed in all of the Ru3–Ru4 pairs at 2.45 Å, all of the Ru1–Ru2 pairs at 2.47 Å, all of the Ru1–Ru4 pairs at 2.72 Å and 2/3 at 6.30 Å)", "energy_meV_per_magnetic_atom": -144}, {"order": "spins opposed in all of the Ru3–Ru4 pairs at 2.45 Å, all of the Ru1–Ru2 pairs at 2.47 Å, all of the Ru1–Ru4 pairs at 2.72 Å and none at 6.30 Å", "energy_meV_per_magnetic_atom": -144}, {"order": "spins opposed in all of the Ru3–Ru4 pairs at 2.45 Å, none of the Ru1–Ru2 pairs at 2.47 Å, all of the Ru1–Ru4 pairs at 2.72 Å and all at 6.30 Å", "energy_meV_per_magnetic_atom": -109}, {"order": "parallel spins (0.5 to 0.8 μB on Ru)", "energy_meV_per_magnetic_atom": 0}]}, "structure": {"cell": {"a": 10.832, "c": 10.332}, "sites": [["K", "9b", 0.0246, 0.3963, 0.0034], ["K", "9b", 0.0652, 0.7048, 0.6667], ["Ru", "3a", 0, 0, 0.1696], ["Ru", "3a", 0, 0, 0.4084], ["Ru", "3a", 0, 0, 0.669], ["Ru", "3a", 0, 0, 0.9067], ["O", "9b", 0.0211, 0.1437, 0.0385], ["O", "9b", 0.0303, 0.1459, 0.5388], ["O", "9b", 0.1539, 0.1304, 0.2834], ["O", "9b", 0.158, 0.1215, 0.7925]], "relaxed_in": "r²SCAN", "starting_structure": "a guess, made by putting other elements into another crystal's structure, and relaxing or resizing it with learned potentials"}, "ground_state": {"method": "r²SCAN", "program": "dft", "energy_above_hull_meV_per_atom": 0}, "notes_on_the_results": {"notes": ["By their coarse meshes of k-points, the list's energies can be several meV off.", "Spins are opposed in all of the Ru3–Ru4 pairs at 2.45 Å and in all of the Ru1–Ru2 pairs at 2.47 Å.", "This is the lowest state found from 45 collinear starts. The list's distances and energies, per Ru, are from rougher runs with fewer k-points, on one structure close to the final one. With the two compared states relaxed and with the full k-points, this state lies 36 meV per Ru below the state that parallel spins led to. Some spins of a parallel start turned over by themselves, so there is no relaxed parallel state to compare with. The list leaves out further states, from −109 up. In the list, the state at 0 is a metal.", "Without a U, the gap in r²SCAN of a compound with moments on an open d shell can be several times too narrow.", "The ground state leaves out spin–orbit coupling, which is strong on Ru, and can change or remove the moments, and with them the order and any gap."]}}